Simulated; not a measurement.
{"material": "P6/mmm ThNi₂(10-11) on Pnnm InS(100)", "family": "metals on semiconductors and insulators", "design": {"substrate": "InS", "film": "ThNi2", "fit": 1}, "method": "One abrupt interface between two stoichiometric slabs in vacuum, at 0 K, with the film strained to the substrate. Indices are on the axes of each space group's standard setting. Each crystal was relaxed beforehand in r²SCAN+rVV10 in VASP. The learned potential PET-MAD ranked its faces and endings, and with D3 chose the arrangement, and but for magnetic metals and some other magnets set the film's thinning and inner displacements and each slab's far face, which DFT holds as they are. r²SCAN+rVV10 in our DFT code (PAW, 480 eV, dipole correction) relaxed up to 6 Å on each side of the interface, and the same atoms of each slab alone, for up to three pairs of endings. The values are those of the pair with the highest work of separation less the cost of its two cuts, which is the potential's less what the bare slabs gain in DFT. Band edges are those of the unstrained bulk crystals in HSE06, plus any spin–orbit shift from r²SCAN in VASP, lined up by the atoms' potentials in each slab's middle, and followed to the interface along any field there.", "check_against_measurements": {"summary": "The barriers were compared with published measurements on 249 pairs, whatever face was measured and with a pair's two barriers related by its measured gap, and were 0.45 eV off for electrons and 0.53 for holes (root mean square), with the largest misses on wide gaps. Their differences between two substrates under one metal beat predicting none, though for electrons only narrowly without the gaps of over 5 eV, but those between two metals on one substrate didn't: they were 0.44 eV off against 0.38, though 70% of those measured at 0.2 eV or more had the right sign. The works were compared with those of 62 pairs, mostly from liquid drops on ceramics or glass and then raised by 28% (the median by which the solid metals' calculated surface energies exceed their liquids' measured surface tensions), and were 0.76 J/m² too high on average, most of all on nitrides, SiC and diamond, and their differences were worse than predicting none (1.04 against 0.54 J/m²). The dipole is unchecked. Where two metals' barriers were calculated to differ by 0.65 eV or more, the measured difference was typically a third of that, so a ranking of metals is the calculation's, and may not hold in real contacts. The 25 electron barriers that were calculated at 0.6 eV or less, with 1.5 eV or more for holes, were 0.5 eV too low on average. About a fifth of the library was added after this comparison: most of its magnets, ordered alloys and semimetals, every crystal of over 24 atoms, and those with Pr, Nd or a noble gas. Eleven electron barriers with those metals, seven of them Cr's, were then 0.77 eV off, or 0.43 without Cr on BN, which was 2.2 eV too low. Three more were stopped unfinished.", "properties": {"electron barrier": {"bar": "missed, with an error in a change of substrate of 0.63 eV, against a bar of 0.40 and 1.31 for predicting no change", "least_change_taken_as_resolved": "0.65 eV"}, "hole barrier": {"bar": "missed, with an error in a change of substrate of 0.80 eV, against a bar of 0.40 and 1.71 for predicting no change", "least_change_taken_as_resolved": "0.8 eV"}}, "failed": {"a barrier's change between two metals on one substrate": "an error of 0.44 eV, against a bar of 0.40 and 0.38 for predicting no change", "work of separation": "an error in a change of 1.04 J/m², against a bar of 0.45 and 0.54 for predicting no change"}}, "known_limit": "Against measurements of liquid metals on crystals with a gap, this method's works of separation did worse than predicting no change. They are those of ideal, clean faces, and can be many times the measured ones, above all on diamond, SiC and nitrides.", "warnings": ["Nothing tests how far the two crystals would react in time, or whether this interface could be grown. Other faces, endings or oxygen contents can give very different values."], "caution": "Some of these results are doubtful; see the notes after them.", "substrate": {"formula": "InS", "space_group": "Pnnm", "lattice_lengths_A": [4.488, 10.7, 3.954], "face": "(100)", "cells_in_the_ending": 1, "outer_planes_before_relaxing": "S, In at 1.6 Å, S at 2.2 Å, In at 2.7 Å (the cut goes through a plane of S₂, and leaves it partly filled, with S)", "on_the_relaxed_bare_face": "each element's outermost atom lies at a depth of 0.0 Å for S and 1.3 Å for In", "hse06_gap_eV": 1.89, "r2scan_rvv10_gap_without_spin_orbit_coupling_eV": 1.48, "spin_orbit_coupling_included": true, "bare_ionisation_energy_eV": 7.29, "bare_electron_affinity_eV": 5.4}, "film": {"formula": "ThNi2", "space_group": "P6/mmm", "lattice_lengths_A": [4.066, 4.066, 3.759], "face": "(10-11)", "cells_in_the_ending": 1, "outer_planes_before_relaxing": "Ni, Th at 0.4 Å, Ni at 0.9 Å, Ni at 2.6 Å", "on_the_relaxed_bare_face": "each element's outermost atom lies at a depth of 0.0 Å for Ni and 0.1 Å for Th", "note": "The lattice lengths are the unstrained crystal's, and the bare levels the strained film's.", "bare_work_function_eV": 3.39}, "fit": "2 cells of ThNi₂(10-11) on 1 of InS(100), with [1-210] along [001], in 42.3 Å² and 70 atoms; the film is strained by +3.9% and −2.7% in the plane and −0.1% along its normal", "values": {"electron_barrier_eV": -0.09, "hole_barrier_eV": 1.98, "work_of_separation_J_per_m2": 1.87, "shortest_distance_across_A": 2.2, "interface_dipole_eV": -1.92}, "standard_errors": {"electron_barrier_eV": 0.2, "hole_barrier_eV": 0.2, "interface_dipole_eV": 0.2}, "definitions": {"electron_barrier_eV": "The substrate's conduction edge less the Fermi level.", "hole_barrier_eV": "The Fermi level less the substrate's valence edge.", "work_of_separation_J_per_m2": "The energy to part the interface into two relaxed slabs, with the film still strained.", "shortest_distance_across_A": "The shortest distance between an atom of the substrate and one of the film.", "interface_dipole_eV": "How far joining raises the film's levels against the substrate's, from where a common vacuum level puts them.", "standard_errors": "Rough allowances for tied endings, a field in a slab, charge in r²SCAN's bands or a semimetal's gap on the k-mesh. They aren't statistical, and leave out the method's own error."}, "search": ["the learned potential PET-MAD, with D3's dispersion, relaxed 32 placings, and has a work of separation of 2.07 J/m² for this one", "InS ends, before relaxing and in one cell of its face, in S, In at 1.6 Å, S at 2.2 Å, In at 2.7 Å (the cut goes through a plane of S₂, and leaves it partly filled, with S)", "ThNi₂ ends, before relaxing and in one cell of its face, in Ni, Th at 0.4 Å, Ni at 0.9 Å, Ni at 2.6 Å"], "other_endings": [], "bonding": "shortest distance across 2.20 Å (Ni–S, the film's atom first); contacts within 1.17 times their covalent radii and 0.7 Å of both atoms' shortest: Ni–S 7.1 per nm² at 2.20–2.29 Å, Ni–In 9.5 per nm² at 2.46–2.99 Å, Th–S 4.7 per nm² at 2.91–2.93 Å", "structure": {"cell_A": [[3.954, 0.0, 0.0], [0.0, 10.7, 0.0], [0.0, 0.0, 50.4]], "symbols": "S In S In In S S In In S S In In S S In In S S In In S S In In S S In In S S In In S S In In S In S Ni Th Ni Ni Th Ni Ni Th Ni Ni Th Ni Ni Th Ni Ni Th Ni Ni Th Ni Ni Th Ni Ni Th Ni Ni Th Ni", "substrate_atoms": 40, "positions_from_the_learned_potential_A": [[0.0, 6.6, 7.39], [1.98, 6.92, 8.72], [1.98, 9.19, 9.88], [1.97, 4.71, 10.59], [0.0, 9.35, 11.43], [3.95, 3.4, 11.59], [0.01, 6.92, 12.25], [3.95, 1.15, 12.73], [1.98, 6.64, 13.86], [1.98, 1.64, 14.29], [1.98, 9.06, 14.46], [1.98, 4.07, 14.94], [0.0, 9.42, 16.06], [0.0, 3.71, 16.54], [0.0, 6.99, 16.71], [0.0, 1.28, 17.18], [1.98, 6.62, 18.3], [1.98, 1.64, 18.78], [1.98, 9.06, 18.95], [1.98, 4.07, 19.42], [0.0, 9.42, 20.55], [0.0, 3.71, 21.02], [0.0, 6.99, 21.19], [0.0, 1.28, 21.67], [1.98, 6.62, 22.79], [1.98, 1.64, 23.27], [1.98, 9.06, 23.44], [1.98, 4.07, 23.91], [0.0, 9.42, 25.04], [0.0, 3.73, 25.55], [0.0, 7.15, 26.07], [0.01, 1.27, 26.1], [1.98, 6.44, 27.43], [1.98, 1.38, 27.76], [1.97, 7.53, 29.73], [1.98, 3.81, 28.25], [3.93, 6.08, 31.17], [0.01, 3.83, 29.89], [0.01, 9.9, 29.49], [1.98, 1.05, 31.62], [0.02, 6.99, 43.01], [2.0, 8.99, 42.89], [2.0, 5.81, 42.54], [0.03, 9.37, 40.97], [0.02, 6.28, 40.36], [2.01, 8.56, 39.95], [1.99, 6.87, 38.32], [0.02, 9.12, 37.88], [0.02, 6.01, 37.44], [0.02, 4.7, 35.07], [1.99, 6.88, 35.52], [0.01, 9.31, 34.3], [0.02, 6.78, 33.56], [1.98, 8.66, 32.45], [1.99, 5.2, 33.28], [2.0, 1.64, 43.01], [0.02, 3.64, 42.89], [0.02, 0.46, 42.54], [2.01, 4.02, 40.97], [2.0, 0.93, 40.36], [0.03, 3.21, 39.95], [0.02, 1.52, 38.32], [1.99, 3.77, 37.88], [1.99, 0.66, 37.44], [1.99, 9.74, 35.69], [0.01, 1.36, 35.57], [1.99, 3.25, 34.72], [1.99, 0.57, 33.76], [0.0, 3.04, 32.62], [0.01, 0.03, 32.11]], "relaxed_positions_A": [[0.0, 6.6, 7.39], [1.98, 6.92, 8.72], [1.98, 9.19, 9.88], [1.97, 4.71, 10.59], [0.0, 9.35, 11.43], [3.95, 3.4, 11.59], [0.01, 6.92, 12.25], [3.95, 1.15, 12.73], [1.98, 6.64, 13.86], [1.98, 1.64, 14.29], [1.98, 9.06, 14.46], [1.98, 4.07, 14.94], [0.0, 9.42, 16.06], [0.0, 3.71, 16.54], [0.0, 6.99, 16.71], [0.0, 1.28, 17.18], [1.98, 6.62, 18.3], [1.98, 1.64, 18.78], [1.98, 9.06, 18.95], [1.98, 4.07, 19.42], [0.0, 9.42, 20.55], [0.0, 3.71, 21.02], [0.0, 6.99, 21.19], [0.0, 1.28, 21.67], [1.98, 6.62, 22.79], [1.98, 1.64, 23.27], [1.98, 9.06, 23.44], [1.98, 4.07, 23.91], [0.0, 9.42, 25.04], [0.0, 3.69, 25.51], [0.0, 7.11, 25.95], [0.0, 1.23, 26.19], [1.98, 6.53, 27.44], [1.98, 1.46, 27.79], [1.99, 7.8, 29.59], [1.98, 3.91, 28.26], [3.9, 6.07, 31.27], [0.0, 3.88, 29.9], [0.01, 9.93, 29.48], [1.99, 1.08, 31.65], [0.02, 6.93, 43.04], [2.0, 8.93, 42.93], [2.0, 5.75, 42.57], [0.03, 9.31, 41.0], [0.02, 6.22, 40.4], [2.01, 8.5, 39.99], [1.99, 6.81, 38.36], [0.02, 9.06, 37.92], [0.02, 5.95, 37.47], [0.02, 4.64, 35.19], [2.0, 6.76, 35.54], [0.0, 9.22, 34.28], [0.02, 6.72, 33.64], [1.97, 8.68, 32.39], [1.98, 5.15, 33.26], [2.0, 1.58, 43.04], [0.02, 3.58, 42.93], [0.02, 0.4, 42.57], [2.01, 3.96, 41.0], [2.0, 0.87, 40.4], [0.03, 3.15, 39.99], [0.02, 1.46, 38.36], [1.99, 3.71, 37.92], [1.99, 0.6, 37.47], [1.98, 9.68, 35.71], [0.01, 1.22, 35.59], [1.99, 3.22, 34.78], [1.99, 0.5, 33.77], [0.01, 3.02, 32.68], [0.01, 0.02, 32.09]], "largest_force_eV_per_A": 0.042}, "notes_on_the_results": {"warnings": ["InS's bare levels, and so the dipole, are those of its partly filled plane, and may be far from a real surface's. So may the line-up, where the crystals hardly bond.", "The Fermi level has reached r²SCAN's own conduction band, whose carriers hold it back, so the barriers are less sure. The edges are read just behind the relaxed atoms.", "A negative barrier's size isn't reliable, since the edges were corrected after the charge had settled, and the k-mesh misses the band's extremum. It means that there is little or no barrier, and that the other is about the gap.", "The joined cell has rearranged, moving an atom of In in InS by 3.8 Å and an atom of Ni in ThNi₂ by 1.5 Å, and another search could end elsewhere.", "The crystals have begun to react or mix, and the values include that. These atoms have lost at least half of their shortest bonds to their own crystal, and are bonded to the other: 1 In of InS (from S to Ni) and 1 S of InS (from In to Ni)."]}, "run_times": ["structure search with the learned potential PET-MAD and D3 (70 atoms): 173 s on 16 vCPUs (AMD EPYC).", "r²SCAN+rVV10 potentials and edges of a bulk crystal in our DFT code (8 atoms): 10 s on 16 vCPUs (Intel Xeon).", "HSE06 band edges of a bulk crystal in our DFT code (8 atoms): 8 s on 16 vCPUs (AMD EPYC).", "r²SCAN+rVV10 relaxation of a slab in our DFT code, 3 runs (30 to 70 atoms): 60 to 190 s each on 16 vCPUs (AMD EPYC, Intel Xeon).", "r²SCAN+rVV10 single point of a slab in our DFT code, 3 runs (30 to 70 atoms): 34 to 235 s each on 16 vCPUs (AMD EPYC)."]}